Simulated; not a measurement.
{"material": "amorphous Al₅₇Si₃₄Sc₉ oxide", "family": "silicate, aluminate and oxynitride glasses", "design": {"Al": 57, "Mg": 0, "Sr": 0, "La": 0, "Y": 0, "Sc": 9, "Ta": 0, "Ti": 0, "nitrogen": 0}, "nominal_atomic_percent": {"Al": 21.35, "Si": 12.73, "Sc": 3.37, "O": 62.55}, "method": "One small cell of this glass, which a learned potential quenched from the melt. r²SCAN in the DFT code relaxed the atoms without spin, in a cell whose volume the potential had set, and HSE06 was run on the result. A gap lies between a cell's highest filled and lowest empty levels at Γ, so tail and defect states count. The formation energy is from the elements' crystals and O₂ and N₂ molecules, with no correction. The quench is many orders of magnitude faster than any real melt's, and the glass has no hydrogen or pores, so a deposited film may be denser or lighter. This composition may crystallise or unmix when it is really melted.", "check_against_measurements": "None of these values has been checked against measurements.", "atoms_in_the_cell": {"Al": 17, "O": 50, "Sc": 3, "Si": 10}, "shows_crystalline_order": false, "formation_energy_ev_per_atom": -3.093, "r2scan_gap_ev": 4.394, "hse06_gap_ev": 5.611, "relaxation": {"converged": true, "steps": 7, "energy_change_ev": -0.092, "largest_force_left_ev_per_angstrom": 0.035}, "structure_from_the_learned_potential": {"cubic_cell_side_angstrom": 10.056, "positions_angstrom": {"Al": [[3.392, 1.758, 7.003], [9.976, 7.814, 4.332], [2.607, 8.898, 5.433], [0.31, 5.954, 9.679], [2.083, 2.966, 9.456], [6.288, 2.351, 7.125], [5.433, 2.929, 9.694], [2.757, 5.815, 6.628], [4.6, 4.844, 1.935], [3.88, 9.26, 3.079], [8.797, 6.963, 7.096], [1.154, 0.655, 4.255], [0.694, 3.115, 6.62], [7.666, 4.498, 1.213], [1.335, 5.622, 2.356], [0.316, 5.208, 4.76], [3.849, 8.771, 7.645]], "O": [[5.58, 9.34, 2.61], [7.411, 7.377, 0.946], [7.639, 0.934, 2.844], [5.019, 6.382, 2.837], [8.614, 4.887, 9.763], [3.458, 8.984, 9.3], [1.152, 6.619, 3.825], [5.5, 8.848, 7.197], [3.937, 8.112, 4.431], [9.384, 3.348, 7.695], [8.918, 8.11, 3.021], [2.769, 7.638, 6.719], [2.017, 6.887, 10.013], [1.952, 2.47, 7.745], [1.371, 1.794, 0.401], [10.016, 6.724, 8.228], [3.31, 5.417, 8.197], [3.105, 0.05, 6.689], [3.636, 2.618, 5.521], [7.951, 5.532, 2.639], [5.391, 1.313, 4.149], [8.377, 2.967, 1.701], [4.811, 3.738, 3.301], [2.84, 5.158, 1.642], [7.784, 5.462, 7.23], [0.59, 1.999, 5.197], [2.783, 0.164, 3.979], [10.003, 6.373, 1.35], [6.367, 1.6, 0.459], [8.958, 0.691, 0.582], [4.523, 6.145, 0.279], [5.99, 4.193, 0.915], [8.082, 8.488, 7.056], [4.797, 2.071, 8.044], [7.136, 0.906, 6.913], [6.151, 3.356, 5.62], [3.355, 8.401, 1.686], [1.093, 9.265, 0.69], [1.333, 4.756, 6.134], [8.973, 4.034, 4.961], [1.435, 4.585, 9.705], [3.724, 3.554, 9.947], [6.839, 3.407, 8.46], [3.779, 5.616, 5.212], [6.945, 9.389, 4.907], [9.243, 6.587, 5.387], [0.676, 4.24, 3.206], [6.187, 6.683, 5.108], [0.832, 9.121, 5.031], [0.415, 0.995, 2.696]], "Sc": [[7.327, 5.128, 5.182], [9.478, 2.759, 3.511], [5.456, 7.583, 1.195]], "Si": [[7.728, 1.494, 1.28], [4.911, 2.825, 4.588], [8.541, 6.952, 1.995], [8.231, 4.281, 8.278], [3.084, 5.404, 9.832], [6.45, 0.199, 3.668], [6.88, 9.407, 6.569], [4.732, 6.642, 4.456], [2.437, 8.421, 0.339], [0.47, 0.667, 1.061]]}}, "structure_relaxed_by_dft": {"cubic_cell_side_angstrom": 10.056, "positions_angstrom": {"Al": [[3.404, 1.765, 7.01], [9.963, 7.821, 4.355], [2.611, 8.906, 5.446], [0.306, 5.962, 9.684], [2.082, 2.979, 9.474], [6.295, 2.332, 7.141], [5.435, 2.932, 9.702], [2.77, 5.812, 6.619], [4.613, 4.851, 1.927], [3.853, 9.238, 3.077], [8.793, 6.974, 7.126], [1.147, 0.657, 4.243], [0.712, 3.119, 6.624], [7.678, 4.478, 1.222], [1.348, 5.655, 2.357], [0.312, 5.217, 4.767], [3.849, 8.761, 7.649]], "O": [[5.533, 9.353, 2.58], [7.394, 7.394, 0.946], [7.627, 0.857, 2.817], [5.017, 6.402, 2.808], [8.63, 4.866, 9.777], [3.484, 8.986, 9.316], [1.134, 6.625, 3.837], [5.499, 8.813, 7.202], [3.95, 8.116, 4.445], [9.4, 3.363, 7.687], [8.908, 8.103, 3.038], [2.754, 7.637, 6.723], [2.015, 6.9, 9.977], [1.97, 2.485, 7.757], [1.358, 1.793, 0.401], [10.02, 6.727, 8.237], [3.31, 5.403, 8.189], [3.129, 0.053, 6.692], [3.641, 2.611, 5.522], [7.983, 5.524, 2.623], [5.41, 1.335, 4.14], [8.366, 2.936, 1.727], [4.825, 3.759, 3.307], [2.855, 5.196, 1.631], [7.776, 5.466, 7.272], [0.598, 2.013, 5.183], [2.779, 0.165, 3.976], [10.014, 6.401, 1.351], [6.357, 1.59, 0.466], [8.949, 0.68, 0.566], [4.537, 6.17, 0.238], [5.999, 4.189, 0.917], [8.095, 8.506, 7.045], [4.804, 2.067, 8.06], [7.115, 0.89, 6.872], [6.144, 3.359, 5.642], [3.315, 8.373, 1.695], [1.091, 9.269, 0.68], [1.338, 4.754, 6.13], [8.979, 4.036, 4.942], [1.44, 4.596, 9.721], [3.723, 3.552, 9.97], [6.869, 3.378, 8.476], [3.768, 5.629, 5.186], [6.884, 9.354, 4.89], [9.26, 6.589, 5.422], [0.712, 4.26, 3.201], [6.199, 6.637, 5.076], [0.829, 9.133, 5.037], [0.403, 0.987, 2.687]], "Sc": [[7.314, 5.097, 5.273], [9.524, 2.81, 3.496], [5.429, 7.622, 1.158]], "Si": [[7.718, 1.466, 1.283], [4.916, 2.833, 4.586], [8.526, 6.956, 1.997], [8.241, 4.266, 8.296], [3.08, 5.43, 9.821], [6.42, 0.179, 3.65], [6.863, 9.385, 6.555], [4.74, 6.644, 4.432], [2.432, 8.422, 0.331], [0.453, 0.665, 1.048]]}}, "run_times": ["a learned potential's quench at 7 K/ps in LAMMPS, 4 melts to a run, 4 runs (398 to 403 atoms): 3,480 to 5,229 s each on 4 vCPUs (AMD EPYC, Intel Xeon).", "a learned potential's quench of 6 small cells in LAMMPS (80 atoms): 255 s on 4 vCPUs (AMD EPYC).", "r²SCAN relaxation, 6 runs (80 to 83 atoms): 16 to 35 s each on 16 vCPUs (AMD EPYC).", "r²SCAN single point, 6 runs (80 to 83 atoms): 5 to 15 s each on 16 vCPUs (AMD EPYC, Intel Xeon).", "HSE06 single point, 6 runs (80 to 83 atoms): 10 to 22 s each on 16 vCPUs (AMD EPYC, Intel Xeon)."]}